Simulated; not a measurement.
{"title": "Ordered monolayers of R–SO₃H (R = octyl) on bare wurtzite ZnO(10-10)", "method": "Plane-wave PAW DFT in VASP 6.6.1, at 0 K with no vibrations. rev-vdW-DF2 relaxed the structures, and r²SCAN+rVV10, optB88-vdW and BEEF-vdW are single points on those. The three vdW-DFs use VASP's recommended PAW datasets at 500 eV, and r²SCAN+rVV10 harder ones at 600 eV. The single points have real-space projectors, a dipole correction and on a metal a finer mesh of k-points than the relaxations. Smearing is Gaussian, of 0.15 eV on a metal and otherwise 0.03, and energies are extrapolated to none. At each density, rigid molecules with extended chains were packed from random starts, the learned potential PET-MAD-S with D3 relaxed and varied the best of those, and DFT relaxed the lowest few. The free molecule is the lowest of up to four conformers, with its chain extended. A second search on the potential began from the lowest arrangements of the heads and their protons that it had found with ethyl tails.", "known_errors": "This kind of calculation missed our marks against measured monolayers, each of which was compared at its measured density, or else at the one with the lowest energy per molecule. For 33 layers the change of work function was off by 0.5 to 0.6 eV (69 to 87%, by the functional), mostly too negative, which is about as poor as guessing one value. Only 8 of those were measured from a clean face, and there rev-vdW-DF2 was off by 0.4 eV (56%). The tilts of 22 were off by 23° (109%), mostly too large. The thicknesses of 13 were off by 18%, and the densities of 18 by 19%, both mostly too small. The energies are unchecked. A second, harder search of 55 random layers found a packing over 0.1 eV lower for 3 of them, by up to 0.3 eV (16%). It moved their changes of work function, which depend strongly on the packing, by about 0.14 eV (12%) on average, and by up to 1.6 eV. Finer k-points moved 16 layers' energies by at most 0.02 eV (0.3% on average). The layer is a perfect crystal with at most three molecules in its cell, on a flat face. So small a cell can space the heads unevenly, which overstates a layer's crowding. A real layer has disordered chains, domains and pinholes, and may rebuild the face, as thiolates do on Cu, Ag and Au by binding adatoms. The search started from the stated form of the head, with acidic protons free to move, so another form may be lower. No barrier to forming the layer, or to its falling apart, was calculated. The energies leave out the entropy that a gas loses on binding, and any solvent, so they don't by themselves say which density forms. ", "face": {"name": "bare wurtzite ZnO(10-10)", "made": "The slab was cut from the bulk crystal, with 4 bilayers, of which the lowest 2 are held. Its back is bare and relaxed. It keeps the lattice constants of r²SCAN+rVV10, and was relaxed again in each layer's own cell."}, "molecule": {"formula": "C₈H₁₈O₃S", "smiles": "OS(=O)(=O)CCCCCCCC", "R": "octyl"}, "equation": "R–SO₃H → RSO₃* + H*", "notation": "* marks what is on the face, and a negative energy is downhill from the clean face and the gas. The H* is on one of the face's anions. A tilt is from the face's normal, and the thickness runs from the clean face's highest atom to each molecule's highest, both other than H, and is averaged over the cell's molecules. The change of work function is that of the vacuum level over the face, against that under the slab. It leaves out band bending.", "layers": [{"molecules_per_nm²": 3.98, "area_per_molecule_Å²": 25.1, "molecules_in_the_cell": 2, "k_points": "2×3", "energy_of_the_equation_per_molecule_eV": {"rev-vdW-DF2": -3.1, "r²SCAN+rVV10": -3.36, "optB88-vdW": -3.53, "BEEF-vdW": -2.84}, "energy_per_area_in_rev-vdW-DF2_eV_per_nm²": -12.3, "change_of_work_function_eV": {"rev-vdW-DF2": -0.11, "r²SCAN+rVV10": -0.02, "optB88-vdW": -0.11, "BEEF-vdW": 0.03}, "tilt_of_each_tail_degrees": [45, 41], "thickness_Å": 10.4, "gauche_bonds_within_the_cell's_tails": 0, "each_molecule's_bonds_to_the_face_Å": ["O–Zn 1.96", "O–Zn 1.98, O–Zn 2.03"], "packings_relaxed_with_the_potential": 479, "DFT's_other_packings_above_it_eV_per_molecule": [0.05, 0.07]}, {"molecules_per_nm²": 2.98, "area_per_molecule_Å²": 33.5, "molecules_in_the_cell": 1, "k_points": "3×3", "energy_of_the_equation_per_molecule_eV": {"rev-vdW-DF2": -3.34, "r²SCAN+rVV10": -3.6, "optB88-vdW": -3.76, "BEEF-vdW": -3.14}, "energy_per_area_in_rev-vdW-DF2_eV_per_nm²": -10.0, "change_of_work_function_eV": {"rev-vdW-DF2": 0.11, "r²SCAN+rVV10": 0.19, "optB88-vdW": 0.11, "BEEF-vdW": 0.22}, "tilt_of_each_tail_degrees": [54], "thickness_Å": 8.7, "gauche_bonds_within_the_cell's_tails": 0, "each_molecule's_bonds_to_the_face_Å": ["O–Zn 1.98, O–Zn 2.04"], "packings_relaxed_with_the_potential": 236, "DFT's_other_packings_above_it_eV_per_molecule": [0.01, 0.13]}, {"molecules_per_nm²": 2.39, "area_per_molecule_Å²": 41.9, "molecules_in_the_cell": 2, "k_points": "1×3", "energy_of_the_equation_per_molecule_eV": {"rev-vdW-DF2": -3.22, "r²SCAN+rVV10": -3.5, "optB88-vdW": -3.61, "BEEF-vdW": -3.0}, "energy_per_area_in_rev-vdW-DF2_eV_per_nm²": -7.7, "change_of_work_function_eV": {"rev-vdW-DF2": 0.25, "r²SCAN+rVV10": 0.32, "optB88-vdW": 0.25, "BEEF-vdW": 0.34}, "tilt_of_each_tail_degrees": [59, 64], "thickness_Å": 7.6, "gauche_bonds_within_the_cell's_tails": 0, "each_molecule's_bonds_to_the_face_Å": ["O–Zn 1.97, O–Zn 2.04", "O–Zn 1.99, O–Zn 2.04"], "packings_relaxed_with_the_potential": 476, "DFT's_other_packings_above_it_eV_per_molecule": [0.04, 0.04]}], "between_the_densities": {"molecules_per_nm²_with_the_lowest_energy_per_molecule": {"rev-vdW-DF2": 2.98, "r²SCAN+rVV10": 2.98, "optB88-vdW": 2.98, "BEEF-vdW": 2.98}, "one_density_is_within_0.05_eV_of_the_lowest_in_every_method": true, "energy_of_each_added_molecule_eV": {"from 2.39 to 2.98 per nm²": {"rev-vdW-DF2": -3.8, "r²SCAN+rVV10": -4.0, "optB88-vdW": -4.3, "BEEF-vdW": -3.7}, "from 2.98 to 3.98 per nm²": {"rev-vdW-DF2": -2.4, "r²SCAN+rVV10": -2.6, "optB88-vdW": -2.9, "BEEF-vdW": -1.9}}, "note": "An added molecule's energy is a small difference between two layers, which magnifies their errors several times."}, "structure_of_one_layer": {"molecules_per_nm²": 3.98, "cell_Å": [[-6.451, 5.196, 0.0], [-3.226, -5.196, 0.0], [0.0, 0.0, 42.0]], "atoms_Å": ["Zn -8.07 0.16 1.34 held", "O -4.84 1.97 1.00 held", "Zn -3.23 2.58 1.82 held", "O -6.46 -0.66 1.96 held", "Zn -6.45 5.18 3.88 held", "O -6.45 1.94 3.77 held", "Zn -4.84 2.56 4.68 held", "O -8.06 -0.67 4.76 held", "Zn -8.05 -0.03 6.65", "O -4.84 1.95 6.61", "Zn -6.46 2.56 7.57", "O -6.44 4.54 7.58", "Zn -6.42 0.00 9.46", "O -6.46 1.95 9.47", "Zn -4.86 2.52 10.48", "O -8.04 -0.67 10.39", "Zn -4.84 0.16 1.34 held", "O -4.84 -3.22 1.00 held", "Zn -3.23 -2.62 1.82 held", "O -3.23 -0.66 1.96 held", "Zn -6.45 -0.02 3.88 held", "O -3.22 1.94 3.77 held", "Zn -4.84 -2.64 4.68 held", "O -4.84 -0.67 4.76 held", "Zn -4.84 -0.03 6.65", "O -4.85 -3.24 6.60", "Zn -3.23 2.52 7.61", "O -6.45 -0.68 7.62", "Zn -3.13 -0.08 9.51", "O -3.24 1.94 9.55", "Zn -4.81 -2.76 10.48", "O -4.83 -0.73 10.41", "Zn -1.62 0.16 1.34 held", "O -8.07 1.97 1.00 held", "Zn -6.45 2.58 1.82 held", "O -6.46 4.54 1.96 held", "Zn -3.23 -0.02 3.88 held", "O -3.22 -3.26 3.77 held", "Zn -8.06 2.56 4.68 held", "O -1.61 -0.67 4.76 held", "Zn -1.61 -0.03 6.65", "O -8.06 1.95 6.59", "Zn -3.23 -2.63 7.56", "O -3.23 -0.63 7.60", "Zn -6.53 5.16 9.47", "O -3.23 -3.26 9.42", "Zn -1.63 -2.59 10.47", "O -1.59 -0.69 10.44", "O -3.99 0.49 12.60", "S -4.97 1.34 13.30", "O -5.52 2.37 12.32", "O -6.05 0.63 13.95", "C -4.09 2.32 14.51", "C -5.06 3.12 15.38", "C -4.33 4.07 16.33", "C -5.31 4.88 17.19", "C -4.61 5.92 18.06", "C -5.55 6.69 18.99", "C -4.84 7.73 19.84", "C -5.77 8.46 20.81", "H -3.48 1.61 15.09", "H -3.41 2.97 13.94", "H -5.69 2.42 15.95", "H -5.73 3.71 14.73", "H -3.71 4.77 15.73", "H -3.64 3.51 16.98", "H -5.88 4.19 17.84", "H -6.05 5.37 16.54", "H -4.08 6.64 17.40", "H -3.82 5.44 18.66", "H -6.34 7.18 18.39", "H -6.07 5.97 19.65", "H -4.02 7.24 20.41", "H -4.34 8.46 19.18", "H -5.23 9.23 21.39", "H -6.59 8.97 20.27", "H -6.23 7.76 21.52", "O -10.82 2.33 12.41", "S -9.65 1.66 13.06", "O -10.00 0.46 13.80", "O -8.57 1.39 12.03", "C -8.94 2.87 14.15", "C -9.90 3.31 15.25", "C -9.20 4.28 16.21", "C -10.15 4.92 17.22", "C -9.45 5.95 18.11", "C -10.39 6.67 19.07", "C -9.68 7.72 19.93", "C -10.62 8.47 20.88", "H -8.04 2.37 14.55", "H -8.63 3.72 13.52", "H -10.28 2.43 15.80", "H -10.77 3.81 14.79", "H -8.69 5.06 15.62", "H -8.39 3.74 16.75", "H -10.62 4.14 17.85", "H -10.99 5.40 16.68", "H -8.95 6.70 17.47", "H -8.65 5.46 18.68", "H -11.21 7.16 18.50", "H -10.89 5.93 19.73", "H -8.88 7.22 20.52", "H -9.17 8.44 19.27", "H -10.08 9.22 21.47", "H -11.42 8.98 20.32", "H -11.11 7.77 21.58", "H -4.66 -0.37 11.34", "H -8.14 -0.23 11.28"]}, "run_times": ["rev-vdW-DF2 relaxation of a molecule in VASP, with the learned potential PET-MAD-S choosing the steps, 2 runs (30 atoms): 287 to 395 s each on 32 vCPUs (AMD EPYC).", "single points of a molecule in VASP, in rev-vdW-DF2, optB88-vdW, BEEF-vdW (30 atoms): 355 s on 32 vCPUs (AMD EPYC).", "single points of a molecule in VASP, in r²SCAN+rVV10 (30 atoms): 346 s on 32 vCPUs (AMD EPYC).", "search over packings with the learned potential PET-MAD-S and D3, 12 runs (72 to 140 atoms): 588 to 2,047 s each on 32 vCPUs (AMD EPYC, Intel Xeon).", "rev-vdW-DF2 relaxation in VASP, with the learned potential PET-MAD-S choosing the steps, 12 runs (62 to 140 atoms): 434 to 1,599 s each on 32 vCPUs (AMD EPYC, Intel Xeon).", "rev-vdW-DF2 relaxation in VASP, with the learned potential PET-MAD-S choosing the steps, 5 runs (32 to 48 atoms): 396 to 869 s each on 16 vCPUs (AMD EPYC, Intel Xeon).", "single points in VASP, in rev-vdW-DF2, optB88-vdW, BEEF-vdW, 4 runs (62 to 140 atoms): 714 to 2,781 s each on 32 vCPUs (AMD EPYC, Intel Xeon).", "single points in VASP, in r²SCAN+rVV10, 6 runs (32 to 140 atoms): 625 to 2,690 s each on 32 vCPUs (AMD EPYC, Intel Xeon).", "single points in VASP, in rev-vdW-DF2, with spin, 3 runs (62 to 140 atoms): 374 to 886 s each on 32 vCPUs (AMD EPYC, Intel Xeon).", "single points in VASP, in rev-vdW-DF2, optB88-vdW, BEEF-vdW, 2 runs (32 to 48 atoms): 1,223 to 1,798 s each on 16 vCPUs (AMD EPYC).", "search over packings with the learned potential PET-MAD-S and D3, 6 runs (44 to 62 atoms): 170 to 507 s each on 16 vCPUs (AMD EPYC, Intel Xeon)."]}